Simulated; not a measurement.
{"formula": "Y2ZnRhO6", "space_group": "P2_1/c", "property": "magnetic ground state among collinear orders", "method": {"name": "r²SCAN", "program": "dft", "known_error": "On insulators without a U in our tests, it told rightly whether a magnet has a net moment or is an antiferromagnet in 124 of 135, missed measured ordered moments by 0.4 μB on average, and gave an order to 9 of 22 that really have none. Its competing phases and elements may have used any of our builds. Put on one zero, their energies agreed within 0.13 meV per atom in nine of ten, but about one magnetic run in fifty ended in another state."}, "notes": ["The moments are spins alone, and a site's is that within a sphere whose radius is about 0.4 of its atom's shortest bond. That holds only a third to three quarters of a 4d or 5d ion's spin.", "A label such as O2 counts that element's sites, in the structure's order."], "caution": "Some of these results are doubtful; see the notes after them.", "values": {"magnetic_order": "antiferromagnetic", "kind_of_order_is_decided_in_this_method": true, "net_moment_μB_per_formula_unit": 0.0, "site_moments_μB": {"Rh": [0.49, -0.49], "O2": [0.07, -0.07], "O3": [0.06, -0.06]}, "list_of_orders": [{"order": "the ground state's order (spins opposed in all of the Rh–Rh pairs at 5.30 Å, all at 5.41 Å, none at 5.45 Å and none at 5.68 Å)", "energy_meV_per_magnetic_atom": -7.0}, {"order": "spins opposed in none of the Rh–Rh pairs at 5.30 Å, half at 5.41 Å, half at 5.45 Å and none at 5.68 Å", "energy_meV_per_magnetic_atom": -2.5}, {"order": "spins opposed in none of the Rh–Rh pairs at 5.30 Å, all at 5.41 Å, all at 5.45 Å and none at 5.68 Å", "energy_meV_per_magnetic_atom": -1.8}, {"order": "spins opposed in all of the Rh–Rh pairs at 5.30 Å, half at 5.41 Å, half at 5.45 Å and none at 5.68 Å", "energy_meV_per_magnetic_atom": -0.9}, {"order": "parallel spins", "energy_meV_per_magnetic_atom": 0}]}, "structure": {"cell": {"a": 5.297, "b": 5.68, "c": 9.204, "beta": 124.44}, "sites": [["Y", "4e", 0.2215, 0.0775, 0.747], ["Zn", "2a", 0, 0, 0], ["Rh", "2d", 0.5, 0, 0.5], ["O", "4e", 0.1266, 0.1917, 0.44], ["O", "4e", 0.2603, 0.7022, 0.4373], ["O", "4e", 0.3765, 0.0428, 0.2546]], "relaxed_in": "r²SCAN", "starting_structure": "a guess, made by putting other elements into another crystal's structure, and relaxing or resizing it with learned potentials"}, "ground_state": {"method": "r²SCAN", "program": "dft", "energy_above_hull_meV_per_atom": 39}, "notes_on_the_results": {"notes": ["By their coarse meshes of k-points, the list's energies can be several meV off.", "Spins are opposed in all of the Rh–Rh pairs at 5.30 Å and in all at 5.41 Å. The spins form alternating (1 0 −2) layers, 4.3 Å apart.", "This is the lowest state found from nine collinear starts. The list's distances and energies, per Rh, are from rougher runs with fewer k-points, on the structure relaxed from parallel spins. With the two compared states relaxed and with the full k-points, this state lies 7.3 meV per Rh below parallel spins. The list leaves out further states, from +0.9 up.", "Without a U, the gap in r²SCAN of a compound with moments on an open d shell can be several times too narrow.", "The ground state leaves out spin–orbit coupling, which is strong on Rh, and can change or remove the moments, and with them the order and any gap."]}}